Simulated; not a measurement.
{"formula": "NaSiH3", "space_group": "Pnma", "property": "orbital make-up of the electronic states", "method": {"name": "r²SCAN, with Löwdin's projections of the states", "program": "our DFT code", "known_error": "In our tests on 61 crystals, our DFT code and VASP agreed within 0.05 eV on a centre and 1 point on a share nine times in ten, but another choice of orbitals often changes a share by 10 to 60% of itself, and typically moves a centre by 0.1 eV, or by 0.3 for an early metal's d and 0.7 for a metal's p."}, "notes": ["Our DFT code projects the states on free atoms' orbitals, made orthogonal by Löwdin's method, and our own script averages over energy, so counts and shares are approximate.", "A shell's centre is the mean energy of the middle 80% of its filled states, over all its element's atoms, and its marks are the means around their 10% and 90% points. Its count includes its share of the bonds, so a formally empty shell has one too.", "Energies are from the valence-band top, and states are counted down to −12 eV, or −17 for Si 3p. A shell may have gaps between its marks, so its centre is a mean and needn't be a level. Weight in a distant band can pull a mark far out, and the centre too.", "The shares of the highest filled and the lowest empty state are means over any states that are degenerate with them. Those within 0.3 eV can differ, since a flatter band nearby can outweigh that state.", "The rest of the states lies in shells that aren't named, such as most elements' outer s, or in no orbital, as between the atoms. Most metals' empty p shells aren't projected on, so their neighbours' counts and shares take in part of that weight.", "The remaining notes are on the crystal's structure and ground state.", "The gap in r²SCAN is typically 20 to 30% too narrow, by our tests."], "values": {"filled_shells": {"Si 3p": {"electrons_per_atom": 2.9, "centre_eV": -3.19, "lower_mark_eV": -5.4, "upper_mark_eV": -0.9}, "H 1s": {"electrons_per_atom": 1.2, "centre_eV": -5.21, "lower_mark_eV": -9.3, "upper_mark_eV": -2.6}}, "shares_within_0.3_eV_of_the_valence_band_top_percent": {"Si 3p": 55, "H 1s": 13, "the rest": 33}, "shares_within_0.3_eV_of_the_conduction_band_bottom_percent": {"Si 3p": 50, "H 1s": 30, "the rest": 19}, "shares_of_the_highest_filled_state_percent": {"Si 3p": 55, "H 1s": 13, "the rest": 32}, "shares_of_the_lowest_empty_state_percent": {"Si 3p": 52, "H 1s": 32, "the rest": 16}}, "structure": {"cell": {"a": 8.494, "b": 4.917, "c": 6.091}, "sites": [["Na", "4c", 0.1641, 0.25, 0.1678], ["Si", "4c", 0.0661, 0.25, 0.6574], ["H", "4c", 0.3971, 0.25, 0.7573], ["H", "8d", 0.1192, 0.0223, 0.816]], "relaxed_in": "r²SCAN", "starting_structure": "a guess, made by putting other elements into another crystal's structure, and relaxing or resizing it with learned potentials"}, "ground_state": {"method": "r²SCAN", "program": "our DFT code", "energy_above_hull_meV_per_atom": 28, "magnetic_order": "none"}, "run_times": {"this_property": ["Our DFT code, r²SCAN single point with density of states (20 atoms, 60 k-points, 693-point k-mesh for the density of states): 10 s on 16 vCPUs (Intel Xeon)."]}}